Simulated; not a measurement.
{"material": "P6₃/mmc YCuO₂(11-22) on Fm-3m LaAs(100)", "family": "junctions of semiconductors and insulators", "design": {"substrate": "LaAs", "film": "YCuO2", "fit": 1}, "method": "Our DFT code. r²SCAN+rVV10 with PAW at 480 eV and a dipole correction, on two stoichiometric slabs that meet at one interface, in vacuum. A metal's slab is about 12 Å thick, and another's about 18 to 22 Å, or less in the densest crystals. The learned potential PET-MAD, with D3, thins the strained film, relaxes each slab's far face, and searches the placings of a few stored endings. It moves a magnetic metal, and some other magnets, only as a whole, and those thin as a usual metal does. For up to three pairs of endings, DFT then relaxes up to 6 Å on each side of the interface, with the rest of the film rigid, and the same atoms of each slab alone. The values are those of the pair with the highest work of separation less the cost of its two cuts, which is the potential's less what the bare slabs gain in DFT. Band edges are the unstrained bulk crystals' in HSE06, plus spin–orbit shifts from r²SCAN in VASP where an element is as heavy as Cu (in a magnet, only with Se, Br, Te or I). They are lined up by the atoms' potentials in each slab's middle, and followed to the interface along any field there. Where a metal's carriers enter r²SCAN's own bands, they are read just behind the relaxed atoms. The crystals were relaxed once beforehand in VASP's r²SCAN+rVV10, and PET-MAD ranked their faces.", "check_against_measurements": {"summary": "The valence offsets were compared with published measurements on 103 pairs, whatever face was measured, and the conduction offsets on 40, many of them derived from measured gaps. They were 0.91 and 0.93 eV off (root mean square). Half of the valence offsets were within 0.38 eV, but 19 missed by over 1 eV, and the worst by 3.9 eV. Sorted afterwards, those with a face that is said to be made neutral by a partly filled plane, or with a warning of a field, did no better than predicting no change, and those with a gap of over 6 eV were about 1.2 eV off. The work and the dipole are unchecked. About a fifth of the library was added after this comparison: most of its magnets, ordered alloys and semimetals, every crystal of over 24 atoms, and those with Pr, Nd or a noble gas.", "properties": {"valence offset": {"bar": "missed, with a mean error in a change of 0.92 eV, against a bar of 0.35 and 1.76 for predicting no change", "least_change_taken_as_resolved": "0.95 eV"}, "conduction offset": {"bar": "missed, with a mean error in a change of 0.70 eV, against a bar of 0.35 and 1.42 for predicting no change", "least_change_taken_as_resolved": "0.95 eV"}}}, "known_limit": "Our DFT code often warns that a k-mesh, which is shifted off Γ, lacks the crystal's symmetry. For 107 bulk crystals with that warning, the HSE06 gaps were within 0.1 eV of VASP's. Its effect on the slabs is untested.", "no_result": "LaAs has no gap in HSE06 with spin–orbit coupling.", "run_times": ["structure search with the learned potential PET-MAD and D3 (152 atoms): 259 s on 16 vCPUs (AMD EPYC).", "r²SCAN+rVV10 potentials and edges of a bulk crystal in our DFT code, 2 runs (2 to 8 atoms): 5 to 6 s each on 16 vCPUs (AMD EPYC).", "HSE06 band edges of a bulk crystal in our DFT code, 2 runs (2 to 8 atoms): 5 to 12 s each on 16 vCPUs (AMD EPYC)."]}